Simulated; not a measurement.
{"reaction": "Al(CH3)2Cl + SiHCl3 → Al(SiCl3)(CH3)Cl + CH4", "what": "Silylation in the gas: the SiCl3 of SiHCl3 takes the place of CH3 on Al, and that leaves with its H.", "about": "One reaction of two uncharged molecules in the gas. The first is a precursor for atomic layer or chemical vapour deposition, a fragment of one or the product of its earlier exchanges, and the other a co-reactant, etchant, by-product or radical that it may meet. Such reactions run where doses overlap, and are only analogues of those on a surface. The reaction was listed by rule, so the same pair may react faster in another way, and its molecules may never have been made. Each is taken as a monomer, though some, such as BH3 and many of Al's, dimerise. Formulas show which atoms are joined, and no multiple bonds.", "method": {"program": "PySCF 2.15.1, in Gaussian basis sets with density fitting. Elements beyond Kr have scalar-relativistic core potentials, and lighter ones no relativity.", "search": "The learned potential OrbMol-v2 searched each molecule's shapes, conformers and spins. It sought the path from random guesses with the bonds half made, and by drawing the free molecules together, and followed each saddle down on both sides. Isomers of one complex are taken to interconvert freely.", "structures": "The lowest few forms of each molecule and the lowest path's saddles were relaxed in ωB97X-D3(BJ), in def2-TZVP with def2-SVP on C and H. So were that path's intermediates, and the reactants' complex and the deepest one where the potential binds them by over 34 kJ/mol, in one whole spin. That functional also gave the harmonic vibrations (by finite differences), the dipoles, the Mayer bond orders and the Hirshfeld charges, whose free atoms are spherical, spin-restricted Hartree–Fock ones.", "energies": "Single points on those structures in def2-TZVPD, with no counterpoise correction. ωB97M-V is the main method, and each molecule has the spin that is lowest in it. Open shells are unrestricted, and so is a singlet saddle, pair's complex or molecule with a partly filled d shell, where ωB97X-D3(BJ) finds that lower. Those states were tested for stability only in that functional, from which the others start. The d⁰ molecules of Cr, Ru and Os were tested too, unless a doubt says otherwise, but are taken as open shells only where all four functionals prefer that by 8 kJ/mol or more, since exact exchange favours it. Other singlet molecules are restricted and untested. r²SCAN has no exact exchange, and usually puts barriers too low. Spin–orbit coupling is left out, but for the levels of free O, OH and halogen atoms, which are from separate first-order PBE0 runs in our DFT code.", "CCSD(T)": "On restricted Hartree–Fock orbitals with a frozen core, in def2-TZVPP, plus MP2's change on going to def2-QZVPP. It isn't extrapolated to a complete basis. Transition metals' outer s and p shells, and the d shells of Ga to Br and In to I, are correlated in these valence bases with no counterpoise correction, which overbinds their saddles and complexes (by up to 26 kJ/mol, or 39%, in a few tests in MP2).", "thermal_terms": "Ideal gases at 1 bar, of rigid rotors with unscaled harmonic vibrations, each in one conformer. The entropy of modes under about 100 cm⁻¹ is damped by Grimme's formula. All the methods share these terms.", "rates": "Transition-state theory from the free reactants over each saddle, with Eckart's tunnelling. That is in series with their meeting, as hard spheres 5 Å across, and with the products' parting, by detailed balance with such a meeting (or for a single product, with its falling apart at kT/h). They're forward rates, in the limit of high pressure, with any complex in a steady state. An error of 10 kJ/mol changes one eightfold at 300 °C. The shared entropies' error can be tenfold too, and isn't in the spread."}, "known_errors": ["Against measurements on small molecules, ωB97M-V missed three of our five marks. Its reaction enthalpies are off by 7 kJ/mol on average (8%) in 27 cases with no transition metal, which passed, and by 20 (24%) in 14 with one, which missed. Its 16 rates of abstraction are off threefold on average, which passed. Its 12 other rates are off twentyfold, and their changes between like cases by 106%, which missed. The worst are its only two of transition metals: Ti(NMe2)4 with NH3 is ten million times too slow, for no known reason, and Fe(CO)4 with H2, which changes spin, 20,000 times too fast. Its 20 activation energies are off by 7 kJ/mol (42%), which missed. In that order CCSD(T), which lacks that Ti case, is off by 6%, 16%, elevenfold, eightfold and 21%. Four more cases have no calculated rate. Nearly all the rates are of silanes and germanes, and none is of Mo, W, Ru, Rh or Ir, nor of an exchange between centres, a silylation, an addition to an oxo or a transfer of O.", "In 47 random cases with a rate, most of them small, a separate search from other random starts gave one over ten times higher in 1 (2%), by 300,000 times, and over ten times lower in 2.", "DFT refines only the potential's lowest saddle for a stage, unless that fails. "], "molecules": {"Al(CH3)2Cl": {"spin": "singlet", "reacting_bonds": ["Al–C 1.94 Å, order 1.10"], "charges_e": ["Al +0.58"], "dipole_D": 2.18, "symmetry_number": 2}, "SiHCl3": {"spin": "singlet", "reacting_bonds": ["H–Si 1.47 Å, order 0.94"], "dipole_D": 0.83, "symmetry_number": 3}, "Al(SiCl3)(CH3)Cl": {"spin": "singlet", "reacting_bonds": ["Al–Si 2.43 Å, order 0.83"], "charges_e": ["Al +0.49"], "dipole_D": 2.59, "symmetry_number": 1}, "CH4": {"spin": "singlet", "reacting_bonds": ["H–C 1.10 Å, order 1.00"], "dipole_D": 0.0, "symmetry_number": 12}}, "reaction_enthalpy_at_298_K_kJ_mol": {"ωB97M-V": 3.4, "PW6B95-D3(BJ)": -9.4, "PBE0-D3(BJ)": -12.7, "r²SCAN-D4": -4.8, "CCSD(T)": -1.3, "range": "16.1 kJ/mol, of values near zero", "signs": "differ"}, "of_which_zero_point_kJ_mol": 3.8, "reaction_entropy_at_298_K_J_mol_K": -17.6, "ωB97M-V_reaction_free_energy_at_1_bar_kJ_mol": {"100 °C": 10.6, "200 °C": 13.5, "300 °C": 16.6, "400 °C": 19.8}, "paths": [{"whole_spin": "singlet", "tries": 128, "path": "The lowest found. A lower one may exist.", "stages": [{"imaginary_mode_cm-1": "1357i", "enthalpy_over_the_free_reactants_at_298_K_kJ_mol": {"ωB97M-V": 143.0, "PW6B95-D3(BJ)": 127.0, "PBE0-D3(BJ)": 110.4, "r²SCAN-D4": 110.1, "CCSD(T)": 146.3, "range": "36.2 kJ/mol, 28% of their mean size", "signs": "agree"}, "of_which_zero_point_kJ_mol": -0.7, "entropy_at_298_K_J_mol_K": -163.0, "parting": ["Al–C 2.08 Å, order 0.71", "H–Si 1.84 Å, order 0.40"], "forming": ["Al–Si 2.64 Å, order 0.36", "H–C 1.51 Å, order 0.30"], "other_bonds_between_the_two": ["Al–H 1.66 Å, order 0.29"], "charge_on_the_first_reactants_atoms_e": 0.04, "structure_Å": "Al 0.00 0.00 0.00; C 1.74 -0.64 0.53; H 1.65 -1.51 1.21; H 2.31 0.14 1.06; H 2.33 -0.96 -0.35; C -1.03 -1.25 -1.30; H -1.47 -1.79 -0.44; H -0.39 -1.95 -1.86; H -1.89 -0.95 -1.92; Cl -1.37 1.10 1.14; Cl 1.51 2.99 -0.83; Si 0.53 1.63 -2.01; H -0.37 0.07 -1.61; Cl -0.95 2.62 -3.01; Cl 1.87 0.93 -3.38"}]}], "rates": {"°C": [100, 200, 300, 400], "log10_rate_constant_cm3_per_molecule_and_s": {"ωB97M-V": [-34.4, -30.4, -27.7, -25.7], "PW6B95-D3(BJ)": [-32.2, -28.6, -26.2, -24.5], "PBE0-D3(BJ)": [-29.9, -26.8, -24.7, -23.2], "r²SCAN-D4": [-29.8, -26.7, -24.7, -23.2], "CCSD(T)": [-34.9, -30.7, -27.9, -26.0], "range": [5.1, 4.0, 3.2, 2.8]}, "ωB97M-V_log10_chance_per_collision": [-24.9, -20.9, -18.2, -16.3], "ωB97M-V_limited_at_300_°C_by": "a saddle", "ωB97M-V_tunnelling_factor_at_the_highest_saddle": [4.4, 2.3, 1.7, 1.5]}, "run_times": ["search over shapes, conformers and spins, with the learned potential OrbMol-v2, 4 runs (5 to 10 atoms): 9 to 28 s each on 4 vCPUs (AMD EPYC, Intel Xeon).", "ωB97X-D3(BJ) relaxations and vibrations, and single points in four functionals, in PySCF, 2 runs (5 to 10 atoms): 15 to 141 s each on 4 vCPUs (AMD EPYC).", "ωB97X-D3(BJ) relaxations and vibrations, and single points in four functionals, in PySCF, 2 runs (5 to 10 atoms): 83 to 546 s each on 8 vCPUs (AMD EPYC, Intel Xeon).", "search for a reaction's path, with the learned potential OrbMol-v2, 2 runs (15 atoms): 335 to 336 s each on 16 vCPUs (AMD EPYC).", "ωB97X-D3(BJ) saddle search and vibrations, and single points in four functionals, in PySCF (15 atoms): 1,140 s on 8 vCPUs (AMD EPYC).", "CCSD(T) in a triple-zeta basis, and MP2 in that and a quadruple-zeta one, in PySCF (15 atoms): 2,260 s on 32 vCPUs (AMD EPYC).", "CCSD(T) in a triple-zeta basis, and MP2 in that and a quadruple-zeta one, in PySCF (10 atoms): 167 s on 8 vCPUs (AMD EPYC).", "CCSD(T) in a triple-zeta basis, and MP2 in that and a quadruple-zeta one, in PySCF, 2 runs (5 atoms): 7 to 143 s each on 4 vCPUs (AMD EPYC).", "CCSD(T) in a triple-zeta basis, and MP2 in that and a quadruple-zeta one, in PySCF (10 atoms): 1,275 s on 16 vCPUs (AMD EPYC)."]}